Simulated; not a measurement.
{"series": "Thermal ALD on HfSi(210) with SiH3CH3", "what_changes": "the metal's precursor", "about": "These values are gathered from the members' own records, and the series may have further members that aren't given here. A pair of members is compared in the methods that have both. The methods disagree on it if two put it in opposite orders, each by more than any stated margin, and it's otherwise too close to tell if one is within that margin. Signs are counted likewise. A percentage is null where the mean size is within the margin. Agreement between methods doesn't show that they're right.", "quantities": [{"quantity": "the lowest temperature at which one dose of the precursor by itself leaves a C atom a nm² in broken ligands, in K", "methods_and_checks": ["Our own mean-field simulations of thermal ALD on one face of the film, every 25 °C from 50 to 650 °C, with rate constants from plane-wave DFT: rev-vdW-DF2's structures and vibrations, and each functional's single points. Doses are 10 Pa of the precursor for 2 s and 100 Pa of each co-reactant for 10 s. optB88-vdW is close kin to rev-vdW-DF2, and RPBE has no dispersion, which can give a molecule a false barrier to landing. The model has only the film's own surface and buries free carbon only where a quantity says so, so it can miss the decomposition that ends a real window. It assumes that by-products never return, so that an uphill cycle can run, that a dose of Si or B limits itself, and that just one layer of a compound film can react in a cycle, and mixes freely. It also assumes that H and a co-reactant's own species don't crowd the precursor's, though in DFT's layers they do. Many windows rest on that, so a note gives rev-vdW-DF2's value with shared crowding where it differs. Each cycle has its own list of steps, whose choice can change a carbon-bearing precursor's growth hundreds of times, and decide whether there is any. A full layer can jam, since a step's products need their whole size in it, which can give a false lack of growth. Growth can be very sensitive to those sizes: making one residue 7% smaller cut one cycle's a hundredfold, and giving fragments that differ only in H their own sizes, in place of one, moved some onsets by over 200 K, in several functionals alike. Growth counts as the film's where it's near its composition, the precursor doesn't go on depositing with its residues, and no one foreign solid stays favoured, with over one atom a nm² of its foreign elements on the face, through all the doses (in unlimited growth, the precursor's) of the last cycle, or of most of the last ones where they swing. One usually is after some dose, so a real film may be impure. Growth doesn't count as self-limited where a longer dose of the precursor, or of a co-reactant with Al or Zn, was found to raise the deposit steeply, to several layers. All four functionals put every checked deposition from a halide, a carbonyl or RuO4 too far uphill, by about half of its enthalpy's mean size, so a lack of growth, or etching, may be false even where they agree. This model missed our pass mark against published processes (70% of each outcome right, and temperatures within 50 K, better than guessing their median and 75% in order). So did an earlier version, whose cases guided its changes. It ran at its own doses, on flat faces, and is fitted to no case, but wasn't built blind to any. Growth counted, self-limited or not, at any temperature that the paper tried, unless one foreign solid stayed favoured. The figures are rev-vdW-DF2's. Its new cases are too few for a pass. Of 6 processes that grew the metal, it grew it in 3, but all of those are just old cases with one more dose. In 6 that grew an oxide or a nitride, it grew no metal, but nothing else either. For 7 precursors, its temperatures of decomposition were a mean 219 K from the published ones (42% of the absolute temperature; +162 K with its sign), or 120 K (23%; +40 K) if their carbon can become graphite, against 85 K for guessing their median. Many of the published ones are only upper bounds, and one is disputed. On the old cases, which are no test of the changes, it grew the metal in 19 of the 24 that did (RPBE in 4, and rev-vdW-DF2 in 2 if every adsorbate crowds every other), and wrongly in 3 of the 11 that didn't. It was off by 78 K (16%; +58 K) in 18 lowest reported temperatures of growth, against 47 K for guessing, and by 267 K (50%; +255 K) in 8 of decomposition, or 126 K (24%; +37 K) with graphite, against 86 K. Temperatures outside 50 to 650 °C count as those ends, and without graphite 9 of the 15 precursors didn't decompose below 650 °C. Most of the processes that grew the metal burn the ligands of Ru, Rh or Ir, and none confirms the model's growth from a chloride, or of a silicide or an aluminide. The model also missed our pass mark on published processes for Co, Cu, Ni, Pt, W and four nitrides, with no silicide or aluminide among them. They were listed beforehand, but the model was then changed after runs on closely related cycles, and a few weren't calculated. In rev-vdW-DF2 it grew the metal in 13 of 15 that did (7 if every adsorbate crowds every other, and 4 in RPBE), though two of those were only a Cu precursor's own decomposition. The count stayed at 13 until more of nitrogen's steps were added, which made it 14, but that came after these results had been seen, so the gain is no test. It grew the metal in just 2 of 12 more that had been set aside as poorer tests. It grew a conducting nitride in 2 of 10 that did, and only from 450 °C. Of 28 that gave an oxide, another nitride or nothing, it wrongly grew the conductor in 11 (4 with that crowding), and nothing in 14. With O₂ or O₃ as the only co-reactant, all 12 processes of Co, Cu, Ni and W really gave oxides, but it gave the metal in 7. It was off by a mean 122 K (23% of the absolute temperature; +89 K with its sign) in 11 lowest reported temperatures of growth, most of all on the nitrides, against 79 K for guessing their median. In 11 temperatures of decomposition, many only bounds and none on Cu or Ni, it was off by 264 K (51%; +264 K), or 135 K (26%; +84 K) with graphite, against 66 K. Those figures count as 650 °C the 2 that didn't grow below that, and the 7 that didn't decompose (1 with graphite)."], "members": [{"member": "Hf(CH3)2Cp2", "note": "None up to 923 K in RPBE. Perhaps lower in optB88-vdW. With shared crowding, 373 K. The precursor's carbon has no sink in the model's main runs, so any that stays shuts the face, and limits the growth by assumption. A lack of deposition by the precursor alone, or a window's upper end, is therefore no sign that it's stable. In the other limit, if its carbon can also become graphite with no barrier, which may be too easy, the precursor alone first goes on depositing at 575 °C in rev-vdW-DF2. Only bare C atoms and chains become graphite, so any other fragments can jam the face, and delay that by over 100 K."}, {"member": "Hf(CH3O)(MeCp)2(CH3)", "note": "None up to 923 K in RPBE. Perhaps lower in rev-vdW-DF2. With shared crowding, 373 K. The precursor's carbon has no sink in the model's main runs, so any that stays shuts the face, and limits the growth by assumption. A lack of deposition by the precursor alone, or a window's upper end, is therefore no sign that it's stable. In the other limit, if its carbon can also become graphite with no barrier, which may be too easy, the precursor alone first goes on depositing at 650 °C in rev-vdW-DF2. Only bare C atoms and chains become graphite, so any other fragments can jam the face, and delay that by over 100 K.", "optB88-vdW": 373.0}, {"member": "Hf(N(CH3)2)3Cp", "note": "None up to 923 K in RPBE. Perhaps lower in rev-vdW-DF2. The precursor's carbon has no sink in the model's main runs, so any that stays shuts the face, and limits the growth by assumption. A lack of deposition by the precursor alone, or a window's upper end, is therefore no sign that it's stable. In the other limit, if its carbon can also become graphite with no barrier, which may be too easy, the precursor alone first goes on depositing at 575 °C in rev-vdW-DF2. Only bare C atoms and chains become graphite, so any other fragments can jam the face, and delay that by over 100 K.", "r²SCAN+rVV10": 423.0}, {"member": "Hf(N(CH3)2)4", "note": "None up to 923 K in RPBE. Perhaps lower in rev-vdW-DF2, r²SCAN+rVV10 and optB88-vdW. With shared crowding, 473 K. Any metal from the precursor by itself grows at this compound face's rates, though it would soon cover the face, so such growth may be false. The precursor's carbon has no sink in the model's main runs, so any that stays shuts the face, and limits the growth by assumption. A lack of deposition by the precursor alone, or a window's upper end, is therefore no sign that it's stable. In the other limit, if its carbon can also become graphite with no barrier, which may be too easy, the precursor alone first goes on depositing at 250 °C in rev-vdW-DF2. Only bare C atoms and chains become graphite, so any other fragments can jam the face, and delay that by over 100 K."}, {"member": "HfCp2Cl2", "note": "Perhaps lower in r²SCAN+rVV10 and optB88-vdW. With shared crowding, 373 K. The precursor's carbon has no sink in the model's main runs, so any that stays shuts the face, and limits the growth by assumption. A lack of deposition by the precursor alone, or a window's upper end, is therefore no sign that it's stable. In the other limit, if its carbon can also become graphite with no barrier, which may be too easy, the precursor alone first goes on depositing at 575 °C in rev-vdW-DF2. Only bare C atoms and chains become graphite, so any other fragments can jam the face, and delay that by over 100 K.", "RPBE": 723.0}, {"member": "HfCpCl3", "note": "None up to 923 K in RPBE. Perhaps lower in rev-vdW-DF2, r²SCAN+rVV10 and optB88-vdW. The precursor's carbon has no sink in the model's main runs, so any that stays shuts the face, and limits the growth by assumption. A lack of deposition by the precursor alone, or a window's upper end, is therefore no sign that it's stable. In the other limit, if its carbon can also become graphite with no barrier, which may be too easy, the precursor alone first goes on depositing at 575 °C in rev-vdW-DF2. Only bare C atoms and chains become graphite, so any other fragments can jam the face, and delay that by over 100 K."}]}, {"quantity": "the lowest temperature at which the precursor by itself goes on depositing if its carbon can also become graphite with no barrier, in K", "methods_and_checks": ["Our own mean-field simulations of thermal ALD on one face of the film, every 25 °C from 50 to 650 °C, with rate constants from plane-wave DFT: rev-vdW-DF2's structures and vibrations, and each functional's single points. Doses are 10 Pa of the precursor for 2 s and 100 Pa of each co-reactant for 10 s. optB88-vdW is close kin to rev-vdW-DF2, and RPBE has no dispersion, which can give a molecule a false barrier to landing. The model has only the film's own surface and buries free carbon only where a quantity says so, so it can miss the decomposition that ends a real window. It assumes that by-products never return, so that an uphill cycle can run, that a dose of Si or B limits itself, and that just one layer of a compound film can react in a cycle, and mixes freely. It also assumes that H and a co-reactant's own species don't crowd the precursor's, though in DFT's layers they do. Many windows rest on that, so a note gives rev-vdW-DF2's value with shared crowding where it differs. Each cycle has its own list of steps, whose choice can change a carbon-bearing precursor's growth hundreds of times, and decide whether there is any. A full layer can jam, since a step's products need their whole size in it, which can give a false lack of growth. Growth can be very sensitive to those sizes: making one residue 7% smaller cut one cycle's a hundredfold, and giving fragments that differ only in H their own sizes, in place of one, moved some onsets by over 200 K, in several functionals alike. Growth counts as the film's where it's near its composition, the precursor doesn't go on depositing with its residues, and no one foreign solid stays favoured, with over one atom a nm² of its foreign elements on the face, through all the doses (in unlimited growth, the precursor's) of the last cycle, or of most of the last ones where they swing. One usually is after some dose, so a real film may be impure. Growth doesn't count as self-limited where a longer dose of the precursor, or of a co-reactant with Al or Zn, was found to raise the deposit steeply, to several layers. All four functionals put every checked deposition from a halide, a carbonyl or RuO4 too far uphill, by about half of its enthalpy's mean size, so a lack of growth, or etching, may be false even where they agree. This model missed our pass mark against published processes (70% of each outcome right, and temperatures within 50 K, better than guessing their median and 75% in order). So did an earlier version, whose cases guided its changes. It ran at its own doses, on flat faces, and is fitted to no case, but wasn't built blind to any. Growth counted, self-limited or not, at any temperature that the paper tried, unless one foreign solid stayed favoured. The figures are rev-vdW-DF2's. Its new cases are too few for a pass. Of 6 processes that grew the metal, it grew it in 3, but all of those are just old cases with one more dose. In 6 that grew an oxide or a nitride, it grew no metal, but nothing else either. For 7 precursors, its temperatures of decomposition were a mean 219 K from the published ones (42% of the absolute temperature; +162 K with its sign), or 120 K (23%; +40 K) if their carbon can become graphite, against 85 K for guessing their median. Many of the published ones are only upper bounds, and one is disputed. On the old cases, which are no test of the changes, it grew the metal in 19 of the 24 that did (RPBE in 4, and rev-vdW-DF2 in 2 if every adsorbate crowds every other), and wrongly in 3 of the 11 that didn't. It was off by 78 K (16%; +58 K) in 18 lowest reported temperatures of growth, against 47 K for guessing, and by 267 K (50%; +255 K) in 8 of decomposition, or 126 K (24%; +37 K) with graphite, against 86 K. Temperatures outside 50 to 650 °C count as those ends, and without graphite 9 of the 15 precursors didn't decompose below 650 °C. Most of the processes that grew the metal burn the ligands of Ru, Rh or Ir, and none confirms the model's growth from a chloride, or of a silicide or an aluminide. The model also missed our pass mark on published processes for Co, Cu, Ni, Pt, W and four nitrides, with no silicide or aluminide among them. They were listed beforehand, but the model was then changed after runs on closely related cycles, and a few weren't calculated. In rev-vdW-DF2 it grew the metal in 13 of 15 that did (7 if every adsorbate crowds every other, and 4 in RPBE), though two of those were only a Cu precursor's own decomposition. The count stayed at 13 until more of nitrogen's steps were added, which made it 14, but that came after these results had been seen, so the gain is no test. It grew the metal in just 2 of 12 more that had been set aside as poorer tests. It grew a conducting nitride in 2 of 10 that did, and only from 450 °C. Of 28 that gave an oxide, another nitride or nothing, it wrongly grew the conductor in 11 (4 with that crowding), and nothing in 14. With O₂ or O₃ as the only co-reactant, all 12 processes of Co, Cu, Ni and W really gave oxides, but it gave the metal in 7. It was off by a mean 122 K (23% of the absolute temperature; +89 K with its sign) in 11 lowest reported temperatures of growth, most of all on the nitrides, against 79 K for guessing their median. In 11 temperatures of decomposition, many only bounds and none on Cu or Ni, it was off by 264 K (51%; +264 K), or 135 K (26%; +84 K) with graphite, against 66 K. Those figures count as 650 °C the 2 that didn't grow below that, and the 7 that didn't decompose (1 with graphite)."], "members": [{"member": "Hf(CH3)2Cp2", "note": "No temperature can be given in r²SCAN+rVV10 and RPBE. With shared crowding, 873 K. The precursor's carbon has no sink in the model's main runs, so any that stays shuts the face, and limits the growth by assumption. A lack of deposition by the precursor alone, or a window's upper end, is therefore no sign that it's stable. In the other limit, if its carbon can also become graphite with no barrier, which may be too easy, the precursor alone first goes on depositing at 575 °C in rev-vdW-DF2. Only bare C atoms and chains become graphite, so any other fragments can jam the face, and delay that by over 100 K.", "rev-vdW-DF2": 848.0, "optB88-vdW": 823.0}, {"member": "Hf(CH3O)(MeCp)2(CH3)", "note": "No temperature can be given in r²SCAN+rVV10 and RPBE. The precursor's carbon has no sink in the model's main runs, so any that stays shuts the face, and limits the growth by assumption. A lack of deposition by the precursor alone, or a window's upper end, is therefore no sign that it's stable. In the other limit, if its carbon can also become graphite with no barrier, which may be too easy, the precursor alone first goes on depositing at 650 °C in rev-vdW-DF2. Only bare C atoms and chains become graphite, so any other fragments can jam the face, and delay that by over 100 K.", "rev-vdW-DF2": 923.0, "optB88-vdW": 898.0}, {"member": "Hf(N(CH3)2)3Cp", "note": "No temperature can be given in RPBE. The precursor's carbon has no sink in the model's main runs, so any that stays shuts the face, and limits the growth by assumption. A lack of deposition by the precursor alone, or a window's upper end, is therefore no sign that it's stable. In the other limit, if its carbon can also become graphite with no barrier, which may be too easy, the precursor alone first goes on depositing at 575 °C in rev-vdW-DF2. Only bare C atoms and chains become graphite, so any other fragments can jam the face, and delay that by over 100 K.", "rev-vdW-DF2": 848.0, "r²SCAN+rVV10": 923.0, "optB88-vdW": 798.0}, {"member": "Hf(N(CH3)2)4", "note": "No temperature can be given in RPBE. With shared crowding, 548 K. Any metal from the precursor by itself grows at this compound face's rates, though it would soon cover the face, so such growth may be false. The precursor's carbon has no sink in the model's main runs, so any that stays shuts the face, and limits the growth by assumption. A lack of deposition by the precursor alone, or a window's upper end, is therefore no sign that it's stable. In the other limit, if its carbon can also become graphite with no barrier, which may be too easy, the precursor alone first goes on depositing at 250 °C in rev-vdW-DF2. Only bare C atoms and chains become graphite, so any other fragments can jam the face, and delay that by over 100 K.", "rev-vdW-DF2": 523.0, "r²SCAN+rVV10": 623.0, "optB88-vdW": 548.0}, {"member": "HfCp2Cl2", "note": "No temperature can be given in r²SCAN+rVV10. With shared crowding, 798 K. The precursor's carbon has no sink in the model's main runs, so any that stays shuts the face, and limits the growth by assumption. A lack of deposition by the precursor alone, or a window's upper end, is therefore no sign that it's stable. In the other limit, if its carbon can also become graphite with no barrier, which may be too easy, the precursor alone first goes on depositing at 575 °C in rev-vdW-DF2. Only bare C atoms and chains become graphite, so any other fragments can jam the face, and delay that by over 100 K.", "rev-vdW-DF2": 848.0, "optB88-vdW": 748.0, "RPBE": 823.0}, {"member": "HfCpCl3", "note": "No temperature can be given in r²SCAN+rVV10 and RPBE. The precursor's carbon has no sink in the model's main runs, so any that stays shuts the face, and limits the growth by assumption. A lack of deposition by the precursor alone, or a window's upper end, is therefore no sign that it's stable. In the other limit, if its carbon can also become graphite with no barrier, which may be too easy, the precursor alone first goes on depositing at 575 °C in rev-vdW-DF2. Only bare C atoms and chains become graphite, so any other fragments can jam the face, and delay that by over 100 K.", "rev-vdW-DF2": 848.0, "optB88-vdW": 798.0}], "agreement": {"margin": 25.0, "all methods but RPBE": {"on_each_member's_sign": {"agree": 6, "disagree": 0}, "on_each_pair's_order": {"agree": 9, "disagree": 0, "too_close_to_tell": 6}}, "all methods": {"on_each_member's_sign": {"agree": 6, "disagree": 0}, "on_each_pair's_order": {"agree": 9, "disagree": 0, "too_close_to_tell": 6}}, "optB88-vdW against rev-vdW-DF2": {"on_each_member's_sign": {"agree": 6, "disagree": 0}, "on_each_pair's_order": {"agree": 9, "disagree": 0, "too_close_to_tell": 6}, "mean_difference": -37.5, "mean_absolute_difference_as_percent_of_the_mean_size": 5.7, "mean_absolute_difference_in_changes_between_members_as_percent_of_their_mean_size": 36.2}, "r²SCAN+rVV10 against rev-vdW-DF2": {"on_each_member's_sign": {"agree": 2, "disagree": 0}, "on_each_pair's_order": {"agree": 1, "disagree": 0}, "mean_difference": 87.5, "mean_absolute_difference_as_percent_of_the_mean_size": 12.8, "mean_absolute_difference_in_changes_between_members_as_percent_of_their_mean_size": 7.7}}}, {"quantity": "the width of the film's window of self-limited growth up to 400 °C, in K (25 for each temperature in it)", "methods_and_checks": ["Our own mean-field simulations of thermal ALD on one face of the film, every 25 °C from 50 to 650 °C, with rate constants from plane-wave DFT: rev-vdW-DF2's structures and vibrations, and each functional's single points. Doses are 10 Pa of the precursor for 2 s and 100 Pa of each co-reactant for 10 s. optB88-vdW is close kin to rev-vdW-DF2, and RPBE has no dispersion, which can give a molecule a false barrier to landing. The model has only the film's own surface and buries free carbon only where a quantity says so, so it can miss the decomposition that ends a real window. It assumes that by-products never return, so that an uphill cycle can run, that a dose of Si or B limits itself, and that just one layer of a compound film can react in a cycle, and mixes freely. It also assumes that H and a co-reactant's own species don't crowd the precursor's, though in DFT's layers they do. Many windows rest on that, so a note gives rev-vdW-DF2's value with shared crowding where it differs. Each cycle has its own list of steps, whose choice can change a carbon-bearing precursor's growth hundreds of times, and decide whether there is any. A full layer can jam, since a step's products need their whole size in it, which can give a false lack of growth. Growth can be very sensitive to those sizes: making one residue 7% smaller cut one cycle's a hundredfold, and giving fragments that differ only in H their own sizes, in place of one, moved some onsets by over 200 K, in several functionals alike. Growth counts as the film's where it's near its composition, the precursor doesn't go on depositing with its residues, and no one foreign solid stays favoured, with over one atom a nm² of its foreign elements on the face, through all the doses (in unlimited growth, the precursor's) of the last cycle, or of most of the last ones where they swing. One usually is after some dose, so a real film may be impure. Growth doesn't count as self-limited where a longer dose of the precursor, or of a co-reactant with Al or Zn, was found to raise the deposit steeply, to several layers. All four functionals put every checked deposition from a halide, a carbonyl or RuO4 too far uphill, by about half of its enthalpy's mean size, so a lack of growth, or etching, may be false even where they agree. This model missed our pass mark against published processes (70% of each outcome right, and temperatures within 50 K, better than guessing their median and 75% in order). So did an earlier version, whose cases guided its changes. It ran at its own doses, on flat faces, and is fitted to no case, but wasn't built blind to any. Growth counted, self-limited or not, at any temperature that the paper tried, unless one foreign solid stayed favoured. The figures are rev-vdW-DF2's. Its new cases are too few for a pass. Of 6 processes that grew the metal, it grew it in 3, but all of those are just old cases with one more dose. In 6 that grew an oxide or a nitride, it grew no metal, but nothing else either. For 7 precursors, its temperatures of decomposition were a mean 219 K from the published ones (42% of the absolute temperature; +162 K with its sign), or 120 K (23%; +40 K) if their carbon can become graphite, against 85 K for guessing their median. Many of the published ones are only upper bounds, and one is disputed. On the old cases, which are no test of the changes, it grew the metal in 19 of the 24 that did (RPBE in 4, and rev-vdW-DF2 in 2 if every adsorbate crowds every other), and wrongly in 3 of the 11 that didn't. It was off by 78 K (16%; +58 K) in 18 lowest reported temperatures of growth, against 47 K for guessing, and by 267 K (50%; +255 K) in 8 of decomposition, or 126 K (24%; +37 K) with graphite, against 86 K. Temperatures outside 50 to 650 °C count as those ends, and without graphite 9 of the 15 precursors didn't decompose below 650 °C. Most of the processes that grew the metal burn the ligands of Ru, Rh or Ir, and none confirms the model's growth from a chloride, or of a silicide or an aluminide. The model also missed our pass mark on published processes for Co, Cu, Ni, Pt, W and four nitrides, with no silicide or aluminide among them. They were listed beforehand, but the model was then changed after runs on closely related cycles, and a few weren't calculated. In rev-vdW-DF2 it grew the metal in 13 of 15 that did (7 if every adsorbate crowds every other, and 4 in RPBE), though two of those were only a Cu precursor's own decomposition. The count stayed at 13 until more of nitrogen's steps were added, which made it 14, but that came after these results had been seen, so the gain is no test. It grew the metal in just 2 of 12 more that had been set aside as poorer tests. It grew a conducting nitride in 2 of 10 that did, and only from 450 °C. Of 28 that gave an oxide, another nitride or nothing, it wrongly grew the conductor in 11 (4 with that crowding), and nothing in 14. With O₂ or O₃ as the only co-reactant, all 12 processes of Co, Cu, Ni and W really gave oxides, but it gave the metal in 7. It was off by a mean 122 K (23% of the absolute temperature; +89 K with its sign) in 11 lowest reported temperatures of growth, most of all on the nitrides, against 79 K for guessing their median. In 11 temperatures of decomposition, many only bounds and none on Cu or Ni, it was off by 264 K (51%; +264 K), or 135 K (26%; +84 K) with graphite, against 66 K. Those figures count as 650 °C the 2 that didn't grow below that, and the 7 that didn't decompose (1 with graphite)."], "members": [{"member": "Hf(CH3)2Cp2", "note": "The precursor's carbon has no sink in the model's main runs, so any that stays shuts the face, and limits the growth by assumption. A lack of deposition by the precursor alone, or a window's upper end, is therefore no sign that it's stable. In the other limit, if its carbon can also become graphite with no barrier, which may be too easy, the precursor alone first goes on depositing at 575 °C in rev-vdW-DF2. Only bare C atoms and chains become graphite, so any other fragments can jam the face, and delay that by over 100 K.", "rev-vdW-DF2": 0.0, "r²SCAN+rVV10": 0.0, "optB88-vdW": 0.0, "RPBE": 0.0}, {"member": "Hf(CH3O)(MeCp)2(CH3)", "note": "The precursor's carbon has no sink in the model's main runs, so any that stays shuts the face, and limits the growth by assumption. A lack of deposition by the precursor alone, or a window's upper end, is therefore no sign that it's stable. In the other limit, if its carbon can also become graphite with no barrier, which may be too easy, the precursor alone first goes on depositing at 650 °C in rev-vdW-DF2. Only bare C atoms and chains become graphite, so any other fragments can jam the face, and delay that by over 100 K.", "rev-vdW-DF2": 0.0, "r²SCAN+rVV10": 0.0, "optB88-vdW": 0.0, "RPBE": 0.0}, {"member": "Hf(N(CH3)2)3Cp", "note": "The precursor's carbon has no sink in the model's main runs, so any that stays shuts the face, and limits the growth by assumption. A lack of deposition by the precursor alone, or a window's upper end, is therefore no sign that it's stable. In the other limit, if its carbon can also become graphite with no barrier, which may be too easy, the precursor alone first goes on depositing at 575 °C in rev-vdW-DF2. Only bare C atoms and chains become graphite, so any other fragments can jam the face, and delay that by over 100 K.", "rev-vdW-DF2": 0.0, "r²SCAN+rVV10": 0.0, "optB88-vdW": 0.0, "RPBE": 0.0}, {"member": "Hf(N(CH3)2)4", "note": "Any metal from the precursor by itself grows at this compound face's rates, though it would soon cover the face, so such growth may be false. The precursor's carbon has no sink in the model's main runs, so any that stays shuts the face, and limits the growth by assumption. A lack of deposition by the precursor alone, or a window's upper end, is therefore no sign that it's stable. In the other limit, if its carbon can also become graphite with no barrier, which may be too easy, the precursor alone first goes on depositing at 250 °C in rev-vdW-DF2. Only bare C atoms and chains become graphite, so any other fragments can jam the face, and delay that by over 100 K.", "rev-vdW-DF2": 0.0, "r²SCAN+rVV10": 0.0, "optB88-vdW": 0.0, "RPBE": 0.0}, {"member": "HfBr4", "rev-vdW-DF2": 0.0, "r²SCAN+rVV10": 0.0, "optB88-vdW": 0.0, "RPBE": 0.0}, {"member": "HfCl4", "rev-vdW-DF2": 0.0, "r²SCAN+rVV10": 0.0, "optB88-vdW": 0.0, "RPBE": 0.0}, {"member": "HfCp2Cl2", "note": "The precursor's carbon has no sink in the model's main runs, so any that stays shuts the face, and limits the growth by assumption. A lack of deposition by the precursor alone, or a window's upper end, is therefore no sign that it's stable. In the other limit, if its carbon can also become graphite with no barrier, which may be too easy, the precursor alone first goes on depositing at 575 °C in rev-vdW-DF2. Only bare C atoms and chains become graphite, so any other fragments can jam the face, and delay that by over 100 K.", "rev-vdW-DF2": 0.0, "r²SCAN+rVV10": 0.0, "optB88-vdW": 0.0, "RPBE": 0.0}, {"member": "HfCpCl3", "note": "The precursor's carbon has no sink in the model's main runs, so any that stays shuts the face, and limits the growth by assumption. A lack of deposition by the precursor alone, or a window's upper end, is therefore no sign that it's stable. In the other limit, if its carbon can also become graphite with no barrier, which may be too easy, the precursor alone first goes on depositing at 575 °C in rev-vdW-DF2. Only bare C atoms and chains become graphite, so any other fragments can jam the face, and delay that by over 100 K.", "rev-vdW-DF2": 0.0, "r²SCAN+rVV10": 0.0, "optB88-vdW": 0.0, "RPBE": 0.0}, {"member": "HfF4", "note": "HfF3 leaves as fast as its vapour pressure in the model allows at 575 to 600 °C in r²SCAN+rVV10. That rate is an upper bound, and the pressure can be several powers of ten off, so any etching, onset or end of growth there is unsure. In rev-vdW-DF2 HfF4's dose is over 10,000 times its vapour pressure at 50 to 225 °C, so it would probably just condense there. The model doesn't let it, so any growth there may be false.", "rev-vdW-DF2": 0.0, "r²SCAN+rVV10": 0.0, "optB88-vdW": 0.0, "RPBE": 0.0}, {"member": "HfI4", "rev-vdW-DF2": 0.0, "r²SCAN+rVV10": 0.0, "optB88-vdW": 0.0, "RPBE": 0.0}], "agreement": {"margin": 25.0, "all methods but RPBE": {"on_each_member's_sign": {"agree": 0, "disagree": 0, "too_close_to_tell": 10}, "on_each_pair's_order": {"agree": 0, "disagree": 0, "too_close_to_tell": 45}}, "all methods": {"on_each_member's_sign": {"agree": 0, "disagree": 0, "too_close_to_tell": 10}, "on_each_pair's_order": {"agree": 0, "disagree": 0, "too_close_to_tell": 45}}, "r²SCAN+rVV10 against rev-vdW-DF2": {"on_each_member's_sign": {"agree": 0, "disagree": 0, "too_close_to_tell": 10}, "on_each_pair's_order": {"agree": 0, "disagree": 0, "too_close_to_tell": 45}, "mean_difference": 0.0, "mean_absolute_difference_as_percent_of_the_mean_size": null, "mean_absolute_difference_in_changes_between_members_as_percent_of_their_mean_size": null}, "optB88-vdW against rev-vdW-DF2": {"on_each_member's_sign": {"agree": 0, "disagree": 0, "too_close_to_tell": 10}, "on_each_pair's_order": {"agree": 0, "disagree": 0, "too_close_to_tell": 45}, "mean_difference": 0.0, "mean_absolute_difference_as_percent_of_the_mean_size": null, "mean_absolute_difference_in_changes_between_members_as_percent_of_their_mean_size": null}, "RPBE against rev-vdW-DF2": {"on_each_member's_sign": {"agree": 0, "disagree": 0, "too_close_to_tell": 10}, "on_each_pair's_order": {"agree": 0, "disagree": 0, "too_close_to_tell": 45}, "mean_difference": 0.0, "mean_absolute_difference_as_percent_of_the_mean_size": null, "mean_absolute_difference_in_changes_between_members_as_percent_of_their_mean_size": null}}}]}